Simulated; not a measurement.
{"reaction": "SiH2I2 + CH3C(O)OH → SiHI2OC(CH3)(O) + H2", "what": "Protolysis in the gas: the CH3C(O)O of CH3C(O)OH takes the place of H on Si, and that leaves with its H.", "about": "One reaction of two uncharged molecules in the gas. The first is a precursor for atomic layer or chemical vapour deposition, a fragment of one or the product of its earlier exchanges, and the other a co-reactant, etchant, by-product or radical that it may meet. Such reactions run where doses overlap, and are only analogues of those on a surface. The reaction was listed by rule, so the same pair may react faster in another way, and its molecules may never have been made. Each is taken as a monomer, though some, such as BH3 and many of Al's, dimerise. Formulas show which atoms are joined, and no multiple bonds.", "method": {"program": "PySCF 2.15.1, in Gaussian basis sets with density fitting. Elements beyond Kr have scalar-relativistic core potentials, and lighter ones no relativity.", "search": "The learned potential OrbMol-v2 searched each molecule's shapes, conformers and spins. It sought the path from random guesses with the bonds half made, and by drawing the free molecules together, and followed each saddle down on both sides. Isomers of one complex are taken to interconvert freely.", "structures": "The lowest few forms of each molecule and the lowest path's saddles were relaxed in ωB97X-D3(BJ), in def2-TZVP with def2-SVP on C and H. So were that path's intermediates, and the reactants' complex and the deepest one where the potential binds them by over 34 kJ/mol, in one whole spin. That functional also gave the harmonic vibrations (by finite differences), the dipoles, the Mayer bond orders and the Hirshfeld charges, whose free atoms are spherical, spin-restricted Hartree–Fock ones.", "energies": "Single points on those structures in def2-TZVPD, with no counterpoise correction. ωB97M-V is the main method, and each molecule has the spin that is lowest in it. Open shells are unrestricted, and so is a singlet saddle, pair's complex or molecule with a partly filled d shell, where ωB97X-D3(BJ) finds that lower. Those states were tested for stability only in that functional, from which the others start. The d⁰ molecules of Cr, Ru and Os were tested too, unless a doubt says otherwise, but are taken as open shells only where all four functionals prefer that by 8 kJ/mol or more, since exact exchange favours it. Other singlet molecules are restricted and untested. r²SCAN has no exact exchange, and usually puts barriers too low. Spin–orbit coupling is left out, but for the levels of free O, OH and halogen atoms, which are from separate first-order PBE0 runs in our DFT code.", "CCSD(T)": "On restricted Hartree–Fock orbitals with a frozen core, in def2-TZVPP, plus MP2's change on going to def2-QZVPP. It isn't extrapolated to a complete basis. Transition metals' outer s and p shells, and the d shells of Ga to Br and In to I, are correlated in these valence bases with no counterpoise correction, which overbinds their saddles and complexes (by up to 26 kJ/mol, or 39%, in a few tests in MP2).", "thermal_terms": "Ideal gases at 1 bar, of rigid rotors with unscaled harmonic vibrations, each in one conformer. The entropy of modes under about 100 cm⁻¹ is damped by Grimme's formula. All the methods share these terms.", "rates": "Transition-state theory from the free reactants over each saddle, with Eckart's tunnelling. That is in series with their meeting, as hard spheres 5 Å across, and with the products' parting, by detailed balance with such a meeting (or for a single product, with its falling apart at kT/h). They're forward rates, in the limit of high pressure, with any complex in a steady state. An error of 10 kJ/mol changes one eightfold at 300 °C. The shared entropies' error can be tenfold too, and isn't in the spread."}, "known_errors": ["Against measurements on small molecules, ωB97M-V missed three of our five marks. Its reaction enthalpies are off by 7 kJ/mol on average (8%) in 27 cases with no transition metal, which passed, and by 20 (24%) in 14 with one, which missed. Its 16 rates of abstraction are off threefold on average, which passed. Its 12 other rates are off twentyfold, and their changes between like cases by 106%, which missed. The worst are its only two of transition metals: Ti(NMe2)4 with NH3 is ten million times too slow, for no known reason, and Fe(CO)4 with H2, which changes spin, 20,000 times too fast. Its 20 activation energies are off by 7 kJ/mol (42%), which missed. In that order CCSD(T), which lacks that Ti case, is off by 6%, 16%, elevenfold, eightfold and 21%. Four more cases have no calculated rate. Nearly all the rates are of silanes and germanes, and none is of Mo, W, Ru, Rh or Ir, nor of an exchange between centres, a silylation, an addition to an oxo or a transfer of O.", "In 47 random cases with a rate, most of them small, a separate search from other random starts gave one over ten times higher in 1 (2%), by 300,000 times, and over ten times lower in 2.", "DFT refines only the potential's lowest saddle for a stage, unless that fails. "], "molecules": {"SiH2I2": {"spin": "singlet", "reacting_bonds": ["Si–H 1.48 Å, order 0.94"], "charges_e": ["Si +0.24"], "dipole_D": 0.84, "symmetry_number": 2}, "CH3C(O)OH": {"spin": "singlet", "reacting_bonds": ["H–O 0.97 Å, order 0.95"], "dipole_D": 1.77, "symmetry_number": 1}, "SiHI2OC(CH3)(O)": {"spin": "singlet", "reacting_bonds": ["Si–O 1.67 Å, order 1.10; summed over that group's 2 donor atoms, 1.16"], "charges_e": ["Si +0.32"], "dipole_D": 2.55, "symmetry_number": 1}, "H2": {"spin": "singlet", "reacting_bonds": ["H–H 0.76 Å, order 1.00"], "dipole_D": 0.0, "symmetry_number": 2}}, "reaction_enthalpy_at_298_K_kJ_mol": {"ωB97M-V": -74.5, "PW6B95-D3(BJ)": -73.3, "PBE0-D3(BJ)": -64.9, "r²SCAN-D4": -76.9, "CCSD(T)": -76.1, "range": "12.0 kJ/mol, 16% of their mean size", "signs": "agree"}, "of_which_zero_point_kJ_mol": -19.7, "reaction_entropy_at_298_K_J_mol_K": -54.0, "ωB97M-V_reaction_free_energy_at_1_bar_kJ_mol": {"100 °C": -53.8, "200 °C": -48.1, "300 °C": -42.6, "400 °C": -37.3}, "paths": [{"whole_spin": "singlet", "tries": 192, "path": "The lowest found. A lower one may exist.", "stages": [{"saddle_between": "the reactants' complex and the products' complex, by descents in DFT", "imaginary_mode_cm-1": "1060i", "enthalpy_over_the_free_reactants_at_298_K_kJ_mol": {"ωB97M-V": 75.5, "PW6B95-D3(BJ)": 70.5, "PBE0-D3(BJ)": 59.3, "r²SCAN-D4": 50.0, "CCSD(T)": 78.6, "range": "28.6 kJ/mol, 43% of their mean size", "signs": "agree"}, "of_which_zero_point_kJ_mol": -4.3, "entropy_at_298_K_J_mol_K": -176.2, "parting": ["Si–H 1.66 Å, order 0.48", "H–O 1.22 Å, order 0.43"], "forming": ["Si–O 1.77 Å, order 0.86; summed over that group's 2 donor atoms, 0.89", "H–H 0.99 Å, order 0.43"], "other_bonds_between_the_two": ["Si–H 2.23 Å, order 0.13"], "charge_on_the_first_reactants_atoms_e": -0.16, "structure_Å": "I 0.00 0.00 0.00; Si 0.87 1.62 -1.62; H -0.68 2.21 -1.59; H 2.24 1.09 -1.68; I 1.48 3.93 -1.06; C -0.28 1.04 -5.52; H 0.54 1.61 -5.99; H -0.01 -0.02 -5.56; H -1.22 1.23 -6.05; C -0.39 1.46 -4.09; O 0.65 1.25 -3.34; O -1.43 1.98 -3.64; H -1.13 2.16 -2.47"}]}], "rates": {"°C": [100, 200, 300, 400], "log10_rate_constant_cm3_per_molecule_and_s": {"ωB97M-V": [-26.0, -23.8, -22.3, -21.3], "PW6B95-D3(BJ)": [-25.2, -23.2, -21.9, -20.9], "PBE0-D3(BJ)": [-23.7, -22.0, -20.8, -20.0], "r²SCAN-D4": [-22.4, -21.0, -20.0, -19.3], "CCSD(T)": [-26.4, -24.1, -22.6, -21.5], "range": [4.0, 3.1, 2.6, 2.2]}, "ωB97M-V_log10_chance_per_collision": [-16.4, -14.3, -12.9, -11.9], "ωB97M-V_limited_at_300_°C_by": "a saddle", "ωB97M-V_tunnelling_factor_at_the_highest_saddle": [2.2, 1.6, 1.4, 1.3]}, "run_times": ["search over shapes, conformers and spins, with the learned potential OrbMol-v2, 4 runs (2 to 11 atoms): 12 to 98 s each on 4 vCPUs (AMD EPYC, Intel Xeon).", "ωB97X-D3(BJ) relaxations and vibrations, and single points in four functionals, in PySCF, 3 runs (2 to 8 atoms): 8 to 142 s each on 4 vCPUs (AMD EPYC).", "ωB97X-D3(BJ) relaxations and vibrations, and single points in four functionals, in PySCF (11 atoms): 792 s on 8 vCPUs (AMD EPYC).", "search for a reaction's path, with the learned potential OrbMol-v2, 2 runs (13 atoms): 298 to 310 s each on 16 vCPUs (AMD EPYC, Intel Xeon).", "ωB97X-D3(BJ) saddle search and vibrations, and single points in four functionals, in PySCF (13 atoms): 2,824 s on 8 vCPUs (Intel Xeon).", "CCSD(T) in a triple-zeta basis, and MP2 in that and a quadruple-zeta one, in PySCF (13 atoms): 4,004 s on 32 vCPUs (Intel Xeon).", "CCSD(T) in a triple-zeta basis, and MP2 in that and a quadruple-zeta one, in PySCF, 2 runs (5 to 8 atoms): 94 to 122 s each on 8 vCPUs (AMD EPYC).", "CCSD(T) in a triple-zeta basis, and MP2 in that and a quadruple-zeta one, in PySCF (11 atoms): 1,860 s on 16 vCPUs (AMD EPYC).", "CCSD(T) in a triple-zeta basis, and MP2 in that and a quadruple-zeta one, in PySCF (2 atoms): 4 s on 4 vCPUs (AMD EPYC)."]}